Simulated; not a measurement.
{"material": "P6₃mc CdS(0001)A on Pnma SrCaGe(001)", "family": "junctions of semiconductors and insulators", "design": {"substrate": "SrCaGe", "film": "CdS", "fit": 1}, "method": "One abrupt interface between two stoichiometric slabs in vacuum, at 0 K, with the film strained to the substrate. Indices are on the axes of each space group's standard setting. Each crystal was relaxed beforehand in r²SCAN+rVV10 in VASP. The learned potential PET-MAD ranked its faces and endings, and with D3 chose the arrangement, and but for magnetic metals and some other magnets set the film's thinning and inner displacements and each slab's far face, which DFT holds as they are. r²SCAN+rVV10 in our DFT code (PAW, 480 eV, dipole correction) relaxed up to 6 Å on each side of the interface, and the same atoms of each slab alone, for up to three pairs of endings. The values are those of the pair with the highest work of separation less the cost of its two cuts, which is the potential's less what the bare slabs gain in DFT. Band edges are those of the unstrained bulk crystals in HSE06, plus any spin–orbit shift from r²SCAN in VASP, lined up by the atoms' potentials in each slab's middle, and followed to the interface along any field there.", "check_against_measurements": {"summary": "The valence offsets were compared with published measurements on 103 pairs, whatever face was measured, and the conduction offsets on 40, many of them derived from measured gaps. They were 0.91 and 0.93 eV off (root mean square). Half of the valence offsets were within 0.38 eV, but 19 missed by over 1 eV, and the worst by 3.9 eV. Sorted afterwards, those with a face that is said to be made neutral by a partly filled plane, or with a warning of a field, did no better than predicting no change, and those with a gap of over 6 eV were about 1.2 eV off. The work and the dipole are unchecked. About a fifth of the library was added after this comparison: most of its magnets, ordered alloys and semimetals, every crystal of over 24 atoms, and those with Pr, Nd or a noble gas.", "properties": {"valence offset": {"bar": "missed, with a mean error in a change of 0.92 eV, against a bar of 0.35 and 1.76 for predicting no change", "least_change_taken_as_resolved": "0.95 eV"}, "conduction offset": {"bar": "missed, with a mean error in a change of 0.70 eV, against a bar of 0.35 and 1.42 for predicting no change", "least_change_taken_as_resolved": "0.95 eV"}}}, "warnings": ["Nothing tests how far the two crystals would react in time, or whether this interface could be grown. Other faces, endings or oxygen contents can give very different values."], "caution": "Some of these results are doubtful; see the notes after them.", "substrate": {"formula": "SrCaGe", "space_group": "Pnma", "lattice_lengths_A": [8.089, 4.923, 9.116], "face": "(001)", "cells_in_the_ending": 1, "outer_planes_before_relaxing": "Sr, CaGe at 0.8 Å, CaGe at 2.5 Å", "on_the_relaxed_bare_face": "each element's outermost atom lies at a depth of 0.0 Å for Sr, 0.8 Å for Ca and 0.8 Å for Ge", "hse06_gap_eV": 0.86, "r2scan_rvv10_gap_without_spin_orbit_coupling_eV": 0.73, "spin_orbit_coupling_included": true, "bare_ionisation_energy_eV": 2.68, "bare_electron_affinity_eV": 1.82}, "film": {"formula": "CdS", "space_group": "P6_3mc", "lattice_lengths_A": [4.149, 4.149, 6.761], "face": "(0001)A", "cells_in_the_ending": 4, "outer_planes_before_relaxing": "Cd₃, S₄ at 0.8 Å", "on_the_relaxed_bare_face": "each element's outermost atom lies at a depth of 0.0 Å for Cd and 0.0 Å for S", "note": "The lattice lengths are the unstrained crystal's, and the bare levels the strained film's.", "hse06_gap_eV": 2.19, "r2scan_rvv10_gap_without_spin_orbit_coupling_eV": 1.59, "spin_orbit_coupling_included": true, "bare_ionisation_energy_eV": 6.11, "bare_electron_affinity_eV": 3.92}, "fit": "8 cells of CdS(0001)A on 3 of SrCaGe(001), with [11-20] along [100], in 119.5 Å² and 202 atoms; the film is strained by +2.8% and −2.5% in the plane and −0.2% along its normal", "values": {"valence_offset_eV": -2.27, "conduction_offset_eV": -0.94, "work_of_separation_J_per_m2": 1.32, "shortest_distance_across_A": 2.62, "interface_dipole_eV": 1.16, "alignment": "a broken gap (type III), with the lower conduction edge in CdS and the higher valence edge in SrCaGe"}, "standard_errors": {"valence_offset_eV": 0.2, "conduction_offset_eV": 0.2, "interface_dipole_eV": 0.2}, "definitions": {"valence_offset_eV": "The film's valence edge less the substrate's.", "conduction_offset_eV": "The film's conduction edge less the substrate's.", "work_of_separation_J_per_m2": "The energy to part the interface into two relaxed slabs, with the film still strained.", "shortest_distance_across_A": "The shortest distance between an atom of the substrate and one of the film.", "interface_dipole_eV": "How far joining raises the film's levels against the substrate's, from where a common vacuum level puts them.", "standard_errors": "Rough allowances for tied endings, a field in a slab, charge in r²SCAN's bands or a semimetal's gap on the k-mesh. They aren't statistical, and leave out the method's own error."}, "search": ["the learned potential PET-MAD, with D3's dispersion, relaxed 32 placings of 2 pairs of endings, and has a work of separation of 1.44 J/m² for this one", "SrCaGe ends, before relaxing and in one cell of its face, in Sr, CaGe at 0.8 Å, CaGe at 2.5 Å", "CdS(0001)A is made neutral by a partly filled outer plane, and ends, before relaxing and in 4 cells of its face, in Cd₃, S₄ at 0.8 Å"], "other_endings": ["in the same DFT with CdS ending in S, Cd₄ at 2.5 Å, which ranks 0.33 J/m² behind: valence offset −2.33 eV, conduction offset −0.99 eV, dipole +1.63 eV and work of separation 1.07 J/m², with a bare ionisation energy of 6.63 eV for CdS and S–Ge nearest across (its joined cell's furthest atom, of Cd, moved 1.64 Å; less sure, for a field in a slab, charge in r²SCAN's own bands, a rearranged joined cell and a rearranged bare slab)"], "bonding": "shortest distance across 2.62 Å (Cd–Ge, the film's atom first); contacts within 1.17 times their covalent radii and 0.7 Å of both atoms' shortest: Cd–Ge 4.2 per nm² at 2.62–3.07 Å, S–Ca 4.2 per nm² at 2.84–3.02 Å, S–Sr 5.0 per nm² at 2.89–3.21 Å, Cd–Ca 2.5 per nm² at 3.09–3.36 Å, Cd–Sr 3.3 per nm² at 3.28–3.53 Å", "structure": {"cell_A": [[0.0, 8.089, 0.0], [-14.768, 0.0, 0.0], [0.0, 0.0, 60.48]], "symbols": "Sr Ge Ca Ca Ge Sr Sr Ge Ca Ca Ge Sr Sr Ge Ca Ca Ge Sr Sr Ge Ca Ca Ge Sr Sr Ge Ca Ca Ge Sr Sr Ge Ca Ca Ge Sr Sr Ge Ca Ca Ge Sr Sr Ge Ca Ca Ge Sr Sr Ge Ca Ca Ge Sr Sr Ge Ca Ca Ge Sr Sr Ge Ca Ca Ge Sr Sr Ge Ca Ca Ge Sr Sr Ge Ca Ca Ge Sr Sr Ge Ca Ca Ge Sr Sr Ge Ca Ca Ge Sr Cd S S S S Cd Cd Cd Cd S S S S Cd Cd Cd Cd S S S S Cd Cd Cd Cd S S S S Cd Cd Cd Cd S S S S Cd Cd Cd Cd S S S S Cd Cd Cd Cd S S S S Cd Cd Cd Cd S S S S Cd Cd Cd Cd S S S S Cd Cd Cd Cd S S S S Cd Cd Cd Cd S S S S Cd Cd Cd Cd S S S S Cd Cd Cd Cd S S S S Cd Cd Cd Cd S S S S Cd Cd Cd", "substrate_atoms": 90, "positions_from_the_learned_potential_A": [[-6.15, 3.72, 7.84], [-8.62, 1.97, 8.67], [-8.62, 7.1, 8.65], [-6.15, 1.13, 10.14], [-6.16, 6.14, 10.27], [-8.62, 3.94, 11.07], [-8.61, 7.97, 12.34], [-6.15, 2.16, 13.03], [-6.15, 5.24, 13.32], [-8.61, 2.85, 14.67], [-8.61, 5.93, 14.96], [-6.15, 0.17, 15.63], [-6.15, 4.22, 16.92], [-8.61, 1.89, 17.58], [-8.61, 6.89, 17.87], [-6.15, 1.19, 19.23], [-6.15, 6.2, 19.52], [-8.61, 3.87, 20.18], [-8.61, 7.91, 21.48], [-6.15, 2.16, 22.14], [-6.15, 5.24, 22.43], [-8.61, 2.85, 23.79], [-8.61, 5.93, 24.08], [-6.21, 0.16, 24.8], [-6.08, 4.14, 25.98], [-8.47, 1.9, 26.63], [-8.63, 7.08, 27.09], [-6.05, 1.15, 28.49], [-6.05, 6.21, 28.26], [-8.64, 4.0, 28.89], [-1.23, 3.72, 7.84], [-3.69, 1.97, 8.67], [-3.7, 7.1, 8.65], [-1.23, 1.13, 10.14], [-1.24, 6.14, 10.27], [-3.69, 3.94, 11.07], [-3.69, 7.97, 12.34], [-1.23, 2.16, 13.03], [-1.23, 5.24, 13.32], [-3.69, 2.85, 14.67], [-3.69, 5.93, 14.96], [-1.23, 0.17, 15.63], [-1.23, 4.22, 16.92], [-3.69, 1.89, 17.58], [-3.69, 6.89, 17.87], [-1.23, 1.19, 19.23], [-1.23, 6.2, 19.52], [-3.69, 3.87, 20.18], [-3.69, 7.91, 21.48], [-1.23, 2.16, 22.14], [-1.23, 5.24, 22.43], [-3.69, 2.85, 23.79], [-3.69, 5.93, 24.08], [-1.19, 0.16, 24.81], [-1.28, 4.1, 26.02], [-3.67, 1.92, 26.74], [-3.7, 6.95, 26.82], [-1.29, 1.11, 28.51], [-1.35, 6.23, 28.27], [-3.64, 4.09, 29.76], [-11.07, 3.72, 7.84], [-13.54, 1.97, 8.67], [-13.54, 7.1, 8.65], [-11.08, 1.13, 10.14], [-11.08, 6.14, 10.27], [-13.54, 3.94, 11.07], [-13.54, 7.97, 12.34], [-11.08, 2.16, 13.03], [-11.08, 5.24, 13.32], [-13.54, 2.85, 14.67], [-13.54, 5.93, 14.96], [-11.08, 0.17, 15.63], [-11.08, 4.22, 16.92], [-13.54, 1.89, 17.58], [-13.54, 6.89, 17.87], [-11.08, 1.19, 19.23], [-11.08, 6.2, 19.52], [-13.54, 3.87, 20.18], [-13.54, 7.91, 21.48], [-11.08, 2.16, 22.14], [-11.08, 5.24, 22.43], [-13.54, 2.85, 23.79], [-13.54, 5.93, 24.08], [-11.05, 0.15, 24.87], [-11.11, 3.96, 26.0], [-13.66, 1.91, 26.74], [-13.53, 7.02, 27.05], [-11.2, 0.48, 29.86], [-11.06, 5.93, 28.29], [-13.56, 4.04, 29.16], [-2.5, 6.4, 52.64], [-8.71, 0.38, 51.68], [-4.82, 6.39, 51.72], [-8.71, 4.32, 51.67], [-5.0, 2.35, 51.85], [-3.8, 4.19, 50.74], [-7.32, 6.4, 51.06], [-3.8, 0.51, 50.74], [-7.22, 2.34, 50.77], [-3.61, 4.38, 48.25], [-7.3, 6.4, 48.45], [-3.61, 0.34, 48.24], [-7.3, 2.36, 48.25], [-8.59, 0.33, 47.49], [-4.9, 6.4, 47.49], [-8.59, 4.38, 47.49], [-4.9, 2.36, 47.49], [-8.63, 0.34, 44.95], [-4.94, 6.4, 44.95], [-8.63, 4.38, 44.95], [-4.94, 2.36, 44.95], [-3.65, 4.38, 44.12], [-7.34, 6.4, 44.12], [-3.65, 0.33, 44.12], [-7.34, 2.36, 44.12], [-3.62, 4.38, 41.58], [-7.31, 6.4, 41.58], [-3.62, 0.33, 41.58], [-7.31, 2.36, 41.58], [-8.59, 0.33, 40.74], [-4.9, 6.4, 40.74], [-8.59, 4.38, 40.74], [-4.9, 2.36, 40.74], [-8.63, 0.34, 38.2], [-4.94, 6.4, 38.2], [-8.63, 4.38, 38.2], [-4.94, 2.36, 38.2], [-3.65, 4.38, 37.37], [-7.34, 6.4, 37.37], [-3.65, 0.33, 37.37], [-7.34, 2.36, 37.37], [-3.59, 4.2, 34.82], [-7.21, 6.48, 34.85], [-3.65, 0.36, 34.83], [-7.25, 2.33, 34.65], [-8.64, 0.22, 33.95], [-4.77, 6.33, 34.12], [-8.58, 4.48, 34.3], [-4.77, 2.3, 33.66], [-8.78, 0.32, 31.36], [-4.78, 5.96, 31.69], [-8.6, 4.62, 31.7], [-5.11, 1.91, 31.09], [-7.06, 6.6, 30.67], [-3.63, 7.36, 29.92], [-7.45, 2.38, 31.86], [-9.89, 2.35, 52.64], [-1.33, 4.43, 51.68], [-12.21, 2.35, 51.72], [-1.33, 0.28, 51.67], [-12.38, 6.4, 51.85], [-11.19, 0.15, 50.74], [-14.71, 2.35, 51.06], [-11.18, 4.56, 50.74], [-14.6, 6.38, 50.77], [-11.0, 0.33, 48.25], [-14.68, 2.36, 48.45], [-11.0, 4.38, 48.24], [-14.68, 6.4, 48.25], [-1.21, 4.38, 47.49], [-12.29, 2.36, 47.49], [-1.21, 0.33, 47.49], [-12.29, 6.4, 47.49], [-1.24, 4.38, 44.95], [-12.32, 2.36, 44.95], [-1.24, 0.34, 44.95], [-12.32, 6.4, 44.95], [-11.04, 0.33, 44.12], [-14.73, 2.36, 44.12], [-11.04, 4.38, 44.12], [-14.73, 6.4, 44.12], [-11.0, 0.33, 41.58], [-14.69, 2.36, 41.58], [-11.0, 4.38, 41.58], [-14.69, 6.4, 41.58], [-1.21, 4.38, 40.74], [-12.29, 2.36, 40.74], [-1.21, 0.33, 40.74], [-12.29, 6.4, 40.74], [-1.24, 4.38, 38.2], [-12.32, 2.36, 38.2], [-1.24, 0.34, 38.2], [-12.32, 6.4, 38.2], [-11.04, 0.33, 37.37], [-14.73, 2.36, 37.37], [-11.04, 4.38, 37.37], [-14.73, 6.4, 37.37], [-10.96, 0.41, 34.85], [-14.58, 2.31, 34.68], [-11.02, 4.56, 34.83], [-0.05, 6.37, 34.84], [-1.26, 4.36, 33.92], [-12.05, 2.46, 33.96], [-1.31, 0.28, 34.02], [-12.42, 6.56, 34.13], [-1.05, 4.3, 31.37], [-12.07, 2.74, 31.35], [-1.53, 0.6, 31.42], [-12.65, 7.04, 31.68], [-14.47, 2.22, 31.95], [-10.97, 5.31, 30.86], [-0.14, 6.68, 30.59]], "relaxed_positions_A": [[-6.15, 3.72, 7.84], [-8.62, 1.97, 8.67], [-8.62, 7.1, 8.65], [-6.15, 1.13, 10.14], [-6.16, 6.14, 10.27], [-8.62, 3.94, 11.07], [-8.61, 7.97, 12.34], [-6.15, 2.16, 13.03], [-6.15, 5.24, 13.32], [-8.61, 2.85, 14.67], [-8.61, 5.93, 14.96], [-6.15, 0.17, 15.63], [-6.15, 4.22, 16.92], [-8.61, 1.89, 17.58], [-8.61, 6.89, 17.87], [-6.15, 1.19, 19.23], [-6.15, 6.2, 19.52], [-8.61, 3.87, 20.18], [-8.61, 7.91, 21.48], [-6.15, 2.16, 22.14], [-6.15, 5.24, 22.43], [-8.61, 2.85, 23.79], [-8.61, 5.93, 24.08], [-6.23, 0.16, 24.76], [-6.09, 4.14, 25.97], [-8.49, 1.89, 26.64], [-8.64, 7.06, 27.03], [-6.08, 1.15, 28.49], [-6.06, 6.21, 28.28], [-8.64, 4.04, 28.88], [-1.23, 3.72, 7.84], [-3.69, 1.97, 8.67], [-3.7, 7.1, 8.65], [-1.23, 1.13, 10.14], [-1.24, 6.14, 10.27], [-3.69, 3.94, 11.07], [-3.69, 7.97, 12.34], [-1.23, 2.16, 13.03], [-1.23, 5.24, 13.32], [-3.69, 2.85, 14.67], [-3.69, 5.93, 14.96], [-1.23, 0.17, 15.63], [-1.23, 4.22, 16.92], [-3.69, 1.89, 17.58], [-3.69, 6.89, 17.87], [-1.23, 1.19, 19.23], [-1.23, 6.2, 19.52], [-3.69, 3.87, 20.18], [-3.69, 7.91, 21.48], [-1.23, 2.16, 22.14], [-1.23, 5.24, 22.43], [-3.69, 2.85, 23.79], [-3.69, 5.93, 24.08], [-1.18, 0.16, 24.77], [-1.28, 4.12, 25.99], [-3.67, 1.95, 26.8], [-3.7, 6.98, 26.8], [-1.29, 1.1, 28.5], [-1.37, 6.22, 28.3], [-3.65, 4.05, 29.76], [-11.07, 3.72, 7.84], [-13.54, 1.97, 8.67], [-13.54, 7.1, 8.65], [-11.08, 1.13, 10.14], [-11.08, 6.14, 10.27], [-13.54, 3.94, 11.07], [-13.54, 7.97, 12.34], [-11.08, 2.16, 13.03], [-11.08, 5.24, 13.32], [-13.54, 2.85, 14.67], [-13.54, 5.93, 14.96], [-11.08, 0.17, 15.63], [-11.08, 4.22, 16.92], [-13.54, 1.89, 17.58], [-13.54, 6.89, 17.87], [-11.08, 1.19, 19.23], [-11.08, 6.2, 19.52], [-13.54, 3.87, 20.18], [-13.54, 7.91, 21.48], [-11.08, 2.16, 22.14], [-11.08, 5.24, 22.43], [-13.54, 2.85, 23.79], [-13.54, 5.93, 24.08], [-11.06, 0.15, 24.82], [-11.1, 3.98, 25.97], [-13.65, 1.9, 26.75], [-13.54, 7.02, 27.02], [-11.17, 0.51, 29.78], [-11.07, 5.95, 28.28], [-13.56, 4.03, 29.13], [-2.5, 6.41, 52.66], [-8.71, 0.4, 51.7], [-4.83, 6.41, 51.74], [-8.71, 4.33, 51.69], [-5.0, 2.37, 51.87], [-3.81, 4.21, 50.76], [-7.32, 6.41, 51.08], [-3.8, 0.53, 50.76], [-7.22, 2.35, 50.79], [-3.62, 4.39, 48.26], [-7.3, 6.42, 48.47], [-3.62, 0.35, 48.26], [-7.3, 2.37, 48.27], [-8.6, 0.35, 47.51], [-4.9, 6.42, 47.51], [-8.6, 4.39, 47.51], [-4.9, 2.37, 47.51], [-8.63, 0.35, 44.97], [-4.94, 6.42, 44.97], [-8.63, 4.39, 44.97], [-4.94, 2.37, 44.97], [-3.65, 4.39, 44.14], [-7.34, 6.42, 44.14], [-3.65, 0.35, 44.14], [-7.34, 2.37, 44.14], [-3.62, 4.39, 41.6], [-7.31, 6.42, 41.6], [-3.62, 0.35, 41.6], [-7.31, 2.37, 41.6], [-8.6, 0.35, 40.76], [-4.9, 6.42, 40.76], [-8.6, 4.39, 40.76], [-4.9, 2.37, 40.76], [-8.63, 0.35, 38.22], [-4.94, 6.42, 38.22], [-8.63, 4.39, 38.22], [-4.94, 2.37, 38.22], [-3.65, 4.39, 37.39], [-7.34, 6.42, 37.39], [-3.65, 0.35, 37.39], [-7.34, 2.37, 37.39], [-3.57, 4.2, 34.87], [-7.18, 6.48, 34.89], [-3.63, 0.37, 34.87], [-7.26, 2.34, 34.73], [-8.62, 0.23, 33.97], [-4.72, 6.34, 34.11], [-8.56, 4.49, 34.27], [-4.8, 2.3, 33.69], [-8.8, 0.3, 31.42], [-4.8, 5.94, 31.7], [-8.62, 4.64, 31.71], [-5.14, 1.9, 31.16], [-7.06, 6.61, 30.67], [-3.69, 7.33, 29.87], [-7.49, 2.4, 31.79], [-9.89, 2.37, 52.66], [-1.33, 4.44, 51.7], [-12.21, 2.36, 51.74], [-1.33, 0.29, 51.69], [-12.38, 6.41, 51.87], [-11.19, 0.16, 50.76], [-14.71, 2.37, 51.08], [-11.18, 4.57, 50.76], [-14.6, 6.4, 50.79], [-11.0, 0.35, 48.26], [-14.69, 2.37, 48.47], [-11.0, 4.4, 48.26], [-14.69, 6.42, 48.27], [-1.21, 4.39, 47.51], [-12.29, 2.37, 47.51], [-1.21, 0.35, 47.51], [-12.29, 6.42, 47.51], [-1.25, 4.39, 44.97], [-12.32, 2.37, 44.97], [-1.25, 0.35, 44.97], [-12.32, 6.42, 44.97], [-11.04, 0.35, 44.14], [-14.73, 2.37, 44.14], [-11.04, 4.39, 44.14], [-14.73, 6.42, 44.14], [-11.0, 0.35, 41.6], [-14.69, 2.37, 41.6], [-11.0, 4.39, 41.6], [-14.69, 6.42, 41.6], [-1.21, 4.39, 40.76], [-12.29, 2.37, 40.76], [-1.21, 0.35, 40.76], [-12.29, 6.42, 40.76], [-1.25, 4.39, 38.22], [-12.32, 2.37, 38.22], [-1.25, 0.35, 38.22], [-12.32, 6.42, 38.22], [-11.04, 0.35, 37.39], [-14.73, 2.37, 37.39], [-11.04, 4.39, 37.39], [-14.73, 6.42, 37.39], [-10.95, 0.41, 34.89], [-14.56, 2.32, 34.75], [-11.01, 4.56, 34.86], [-0.02, 6.37, 34.87], [-1.23, 4.35, 33.93], [-12.04, 2.46, 33.95], [-1.28, 0.29, 34.02], [-12.4, 6.57, 34.09], [-1.05, 4.29, 31.4], [-12.05, 2.77, 31.37], [-1.53, 0.58, 31.46], [-12.66, 7.12, 31.68], [-14.44, 2.19, 31.88], [-11.01, 5.34, 30.83], [-0.16, 6.66, 30.6]], "largest_force_eV_per_A": 0.017}, "notes_on_the_results": {"warnings": ["The slab of CdS carries a field, by which its levels are put 0.32 eV lower at the interface than in its middle. The values are less sure for that.", "CdS's bare levels, and so the dipole, are those of its partly filled plane, and may be far from a real surface's. So may the line-up, where the crystals hardly bond.", "In r²SCAN's narrower gaps the two crystals' bands overlap, so charge that passes between them may make the offsets too small.", "The joined cell has rearranged, moving an atom of Ca in SrCaGe by 1.6 Å and an atom of Cd in CdS by 1.4 Å, and another search could end elsewhere.", "The crystals have begun to react or mix, and the values include that. These atoms have lost at least half of their shortest bonds to their own crystal, and are bonded to the other: 1 Ca of SrCaGe (from Ge to S)."]}, "run_times": ["structure search with the learned potential PET-MAD and D3 (202 atoms): 559 s on 16 vCPUs (AMD EPYC).", "r²SCAN+rVV10 potentials and edges of a bulk crystal in our DFT code, 2 runs (4 to 12 atoms): 5 to 16 s each on 16 vCPUs (AMD EPYC, Intel Xeon).", "HSE06 band edges of a bulk crystal in our DFT code, 2 runs (4 to 12 atoms): 9 to 23 s each on 16 vCPUs (AMD EPYC, Intel Xeon).", "r²SCAN+rVV10 relaxation of a slab in our DFT code, 5 runs (90 to 202 atoms): 106 to 1,742 s each on 16 vCPUs (Intel Xeon).", "r²SCAN+rVV10 single point of a slab in our DFT code, 2 runs (202 atoms): 382 to 780 s each on 60 vCPUs (Intel Xeon).", "r²SCAN+rVV10 single point of a slab in our DFT code, 3 runs (90 to 112 atoms): 121 to 364 s each on 16 vCPUs (AMD EPYC, Intel Xeon)."]}